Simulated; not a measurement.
{"series": "Adsorption of SiH3(NSi2H6) on rutile SnO₂(110)", "what_changes": "how the surface is ended", "about": "These values are gathered from the members' own records, and the series may have further members that aren't given here. A pair of members is compared in the methods that have both. The methods disagree on it if two put it in opposite orders, each by more than any stated margin, and it's otherwise too close to tell if one is within that margin. Signs are counted likewise. A percentage is null where the mean size is within the margin. Agreement between methods doesn't show that they're right.", "quantities": [{"quantity": "adsorption energy, in eV", "methods_and_checks": ["Plane-wave PAW DFT, with one adsorbate in a periodic slab's cell. A learned potential proposed the poses, r²SCAN+rVV10 relaxed the best, and the other functionals took its lowest structure, which they relaxed again on metals and left as it was elsewhere, so another form may be lower in them. Each value is for the lowest structure found in which the adsorbate stays whole, counted from the clean slab and the free adsorbate, and is negative for binding. A member that reacted in every start, or in effect in its lowest structure, is missing. Reactions weren't searched for and no barrier was calculated, so a member with no remark on a lower product may be only metastable too. Members can also differ in their cell, as each one's coverage shows, and unlike surfaces in their slab's thickness and in how fully they're ended."], "members": [{"member": "bare rutile SnO₂(110)", "note": "0.8 per nm²; Si bonded to the surface's O at 1.74 Å; the search also met a lower product of a reaction, at -3.75 eV in r²SCAN+rVV10; that product may have a partly filled band, so its energy may depend more than usual on the coverage; its class is unchecked against measurements; its own record has a doubt", "r²SCAN+rVV10": -1.77, "rev-vdW-DF2": -1.34, "RPBE-D3": -0.94, "HSE06-D3": -1.97, "ωB97M-V": -1.86}, {"member": "fluorinated rutile SnO₂(110), with 4.7 terminal F and 4.7 bridging F per nm²", "note": "0.8 per nm²; no bond to the surface; on a denser k-mesh than usual; this state may have a partly filled band, so its energy may depend more than usual on the coverage; the search also met a lower product of a reaction, at -2.09 eV in r²SCAN+rVV10; that product may have a partly filled band, so its energy may depend more than usual on the coverage; its class is unchecked against measurements; its own record has a doubt", "r²SCAN+rVV10": -0.62, "rev-vdW-DF2": -0.68, "RPBE-D3": -0.62}, {"member": "hydroxylated rutile SnO₂(110), with 4.7 terminal OH and 4.7 bridging OH per nm²", "note": "0.8 per nm²; hydrogen-bonded; the search also met a lower product of a reaction, at -1.71 eV in r²SCAN+rVV10; that product may have a partly filled band, so its energy may depend more than usual on the coverage; its class is unchecked against measurements; its own record has a doubt", "r²SCAN+rVV10": -0.54, "rev-vdW-DF2": -0.44, "RPBE-D3": -0.48, "HSE06-D3": -0.65, "ωB97M-V": -0.6}], "agreement": {"margin": 0.05, "all methods": {"on_each_member's_sign": {"agree": 3, "disagree": 0}, "on_each_pair's_order": {"agree": 3, "disagree": 0}}, "rev-vdW-DF2 against r²SCAN+rVV10": {"on_each_member's_sign": {"agree": 3, "disagree": 0}, "on_each_pair's_order": {"agree": 3, "disagree": 0}, "mean_difference": 0.157, "mean_absolute_difference_as_percent_of_the_mean_size": 20.1, "mean_absolute_difference_in_changes_between_members_as_percent_of_their_mean_size": 39.8}, "RPBE-D3 against r²SCAN+rVV10": {"on_each_member's_sign": {"agree": 3, "disagree": 0}, "on_each_pair's_order": {"agree": 3, "disagree": 0}, "mean_difference": 0.297, "mean_absolute_difference_as_percent_of_the_mean_size": 30.4, "mean_absolute_difference_in_changes_between_members_as_percent_of_their_mean_size": 67.5}, "HSE06-D3 against r²SCAN+rVV10": {"on_each_member's_sign": {"agree": 2, "disagree": 0}, "on_each_pair's_order": {"agree": 1, "disagree": 0}, "mean_difference": -0.155, "mean_absolute_difference_as_percent_of_the_mean_size": 13.4, "mean_absolute_difference_in_changes_between_members_as_percent_of_their_mean_size": 7.3}, "ωB97M-V against r²SCAN+rVV10": {"on_each_member's_sign": {"agree": 2, "disagree": 0}, "on_each_pair's_order": {"agree": 1, "disagree": 0}, "mean_difference": -0.075, "mean_absolute_difference_as_percent_of_the_mean_size": 6.5, "mean_absolute_difference_in_changes_between_members_as_percent_of_their_mean_size": 2.4}}}]}